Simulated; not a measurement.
{"formula": "Ca2C2At", "space_group": "C2/c", "property": "plasma frequency and Fermi velocity", "method": {"name": "r²SCAN", "program": "The DFT code and BoltzTraP2 26.3.1", "known_error": "In our tests on 28 metals, its plasma frequencies missed the measured ones by 13% in the median and were mostly too high, most of all in the magnets Fe and FeSn, at 1.7 and 2.6 times the measured."}, "notes": ["BoltzTraP2 interpolated the bands from 262 irreducible k-points. The sums over the Fermi surface are at 300 K, without spin–orbit coupling. The plasma frequency is Drude's, unscreened. All electrons are taken to have one mean free path λ, which isn't calculated. Correlations that make electrons heavier are left out.", "The remaining notes are on the crystal's structure and ground state.", "Nearly all the compounds of At from which the hull is built are copies of like elements' compounds, so a missing competing phase is likelier than usual.", "Spin–orbit coupling, left out unless a result names it, is strong in At. In our r²SCAN tests it raised four astatides' formation energies by 0.2 eV per At atom, lowered KAtF₄'s by as much, and narrowed the astatides' gaps by up to 0.9 eV."], "structure": {"cell": {"a": 15.301, "b": 4.309, "c": 7.256, "beta": 101.88}, "sites": [["Ca", "8f", 0.162, 0.179, 0.142], ["C", "8f", 0.2305, 0.3612, 0.5349], ["At", "4e", 0, 0.7276, 0.25]], "relaxed_in": "r²SCAN", "starting_structure": "a guess, made by putting other elements into another crystal's structure, with its cell estimated from like compounds, by learned potentials and a fit to DFT's volumes"}, "values": {"plasma_frequency_eV": 2.18, "rms_fermi_velocity_1e5_m_per_s": 2.78, "resistivity_times_mean_free_path_1e-16_ohm_m2": 31.1, "lowest_plasma_frequency_eV": 1.52, "highest_plasma_frequency_eV": 2.5, "resistivity_times_mean_free_path_along_best_axis_1e-16_ohm_m2": 25.3, "resistivity_times_mean_free_path_along_worst_axis_1e-16_ohm_m2": 50.3}, "ground_state": {"method": "r²SCAN", "program": "dft", "energy_above_hull_meV_per_atom": 63, "magnetic_order": "none"}, "notes_on_the_results": {"notes": ["The plasma frequency is 2.50 eV along b, 2.38 along c and 1.52 normal to the bc plane, with a root mean square of 2.18. On their own k-mesh, these sums have 0.55 states per eV and atom at the Fermi level.", "The resistivity times λ is 25.3 × 10⁻¹⁶ Ω m² at 2° from c, 27.0 along b and 50.3 at 2° from the normal to the bc plane, with a harmonic mean of 31.1."]}, "run_times": {"this_property": ["r²SCAN single point with band energies, 3 runs (10 atoms, 225 k-points): from 25 s (bands at 104 k-points) to 48 s (bands at 262 k-points) on 16 vCPUs (Intel Xeon), summing to 1.9 min.", "BoltzTraP2, band interpolation and Boltzmann transport, 2 runs (10 atoms, 2 bands): 2 s (104 irreducible k-points) and 3 s (262 irreducible k-points) on 4 vCPUs (AMD EPYC).", "Together these used 30 vCPU-minutes."]}}